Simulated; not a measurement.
{"title": "Ordered monolayers of R–SH (R = 11-aminoundecyl) on bare AlN(10-10)", "method": "Plane-wave PAW DFT in VASP 6.6.1, at 0 K with no vibrations. rev-vdW-DF2 relaxed the structures, and r²SCAN+rVV10, optB88-vdW and BEEF-vdW are single points on those. The three vdW-DFs use VASP's recommended PAW datasets at 500 eV, and r²SCAN+rVV10 harder ones at 600 eV. The single points have real-space projectors, a dipole correction and on a metal a finer mesh of k-points than the relaxations. Smearing is Gaussian, of 0.15 eV on a metal and otherwise 0.03, and energies are extrapolated to none. At each density, rigid molecules with extended chains were packed from random starts, the learned potential PET-MAD-S with D3 relaxed and varied the best of those, and DFT relaxed the lowest few. The free molecule is the lowest of up to four conformers, with its chain extended. A second search on the potential began from the lowest arrangements of the heads and their protons that it had found with ethyl tails.", "known_errors": "This kind of calculation missed our marks against measured monolayers, each of which was compared at its measured density, or else at the one with the lowest energy per molecule. For 33 layers the change of work function was off by 0.5 to 0.6 eV (69 to 87%, by the functional), mostly too negative, which is about as poor as guessing one value. Only 8 of those were measured from a clean face, and there rev-vdW-DF2 was off by 0.4 eV (56%). The tilts of 22 were off by 23° (109%), mostly too large. The thicknesses of 13 were off by 18%, and the densities of 18 by 19%, both mostly too small. The energies are unchecked. A second, harder search of 55 random layers found a packing over 0.1 eV lower for 3 of them, by up to 0.3 eV (16%). It moved their changes of work function, which depend strongly on the packing, by about 0.14 eV (12%) on average, and by up to 1.6 eV. Finer k-points moved 16 layers' energies by at most 0.02 eV (0.3% on average). The layer is a perfect crystal with at most three molecules in its cell, on a flat face. So small a cell can space the heads unevenly, which overstates a layer's crowding. A real layer has disordered chains, domains and pinholes, and may rebuild the face, as thiolates do on Cu, Ag and Au by binding adatoms. The search started from the stated form of the head, with acidic protons free to move, so another form may be lower. No barrier to forming the layer, or to its falling apart, was calculated. The energies leave out the entropy that a gas loses on binding, and any solvent, so they don't by themselves say which density forms. ", "face": {"name": "bare AlN(10-10)", "made": "The slab was cut from the bulk crystal, with 4 bilayers and a bare, relaxed back. The lowest 2 are held. It keeps the lattice constants of r²SCAN+rVV10, and was relaxed again in each layer's own cell."}, "molecule": {"formula": "C₁₁H₂₅NS", "smiles": "SCCCCCCCCCCCN", "R": "11-aminoundecyl"}, "equation": "R–SH → RS* + H*", "notation": "* marks what is on the face, and a negative energy is downhill from the clean face and the gas. The H* is on one of the face's anions. A tilt is from the face's normal, and the thickness runs from the clean face's highest atom to each molecule's highest, both other than H, and is averaged over the cell's molecules. The change of work function is that of the vacuum level over the face, against that under the slab. It leaves out band bending.", "layers": [{"molecules_per_nm²": 4.32, "area_per_molecule_Å²": 23.2, "molecules_in_the_cell": 2, "k_points": "2×3", "energy_of_the_equation_per_molecule_eV": {"rev-vdW-DF2": -3.93, "r²SCAN+rVV10": -4.09, "optB88-vdW": -4.37, "BEEF-vdW": -3.52}, "energy_per_area_in_rev-vdW-DF2_eV_per_nm²": -17.0, "change_of_work_function_eV": {"rev-vdW-DF2": -0.59, "r²SCAN+rVV10": -0.55, "optB88-vdW": -0.57, "BEEF-vdW": -0.45}, "tilt_of_each_tail_degrees": [39, 39], "thickness_Å": 13.8, "gauche_bonds_within_the_cell's_tails": 0, "each_molecule's_bonds_to_the_face_Å": ["S–Al 2.41, S–Al 2.49", "S–Al 2.27"], "packings_relaxed_with_the_potential": 455, "DFT's_other_packings_above_it_eV_per_molecule": [0.04, 0.21]}, {"molecules_per_nm²": 3.24, "area_per_molecule_Å²": 30.9, "molecules_in_the_cell": 1, "k_points": "3×4", "energy_of_the_equation_per_molecule_eV": {"rev-vdW-DF2": -3.93, "r²SCAN+rVV10": -4.07, "optB88-vdW": -4.34, "BEEF-vdW": -3.54}, "energy_per_area_in_rev-vdW-DF2_eV_per_nm²": -12.7, "change_of_work_function_eV": {"rev-vdW-DF2": -1.82, "r²SCAN+rVV10": -1.81, "optB88-vdW": -1.81, "BEEF-vdW": -1.7}, "tilt_of_each_tail_degrees": [54], "thickness_Å": 10.6, "gauche_bonds_within_the_cell's_tails": 0, "each_molecule's_bonds_to_the_face_Å": ["S–Al 2.37, S–Al 2.60"], "packings_relaxed_with_the_potential": 211, "DFT's_other_packings_above_it_eV_per_molecule": [0.08, 0.21]}, {"molecules_per_nm²": 2.59, "area_per_molecule_Å²": 38.6, "molecules_in_the_cell": 2, "k_points": "2×2", "energy_of_the_equation_per_molecule_eV": {"rev-vdW-DF2": -3.92, "r²SCAN+rVV10": -4.09, "optB88-vdW": -4.33, "BEEF-vdW": -3.53}, "energy_per_area_in_rev-vdW-DF2_eV_per_nm²": -10.2, "change_of_work_function_eV": {"rev-vdW-DF2": -1.44, "r²SCAN+rVV10": -1.42, "optB88-vdW": -1.43, "BEEF-vdW": -1.34}, "tilt_of_each_tail_degrees": [62, 63], "thickness_Å": 8.9, "gauche_bonds_within_the_cell's_tails": 0, "each_molecule's_bonds_to_the_face_Å": ["S–Al 2.46, S–Al 2.48", "S–Al 2.35, S–Al 2.67"], "packings_relaxed_with_the_potential": 457, "DFT's_other_packings_above_it_eV_per_molecule": [0.03, 0.15]}], "between_the_densities": {"molecules_per_nm²_with_the_lowest_energy_per_molecule": {"rev-vdW-DF2": 3.24, "r²SCAN+rVV10": 4.32, "optB88-vdW": 4.32, "BEEF-vdW": 3.24}, "one_density_is_within_0.05_eV_of_the_lowest_in_every_method": true, "energy_of_each_added_molecule_eV": {"from 2.59 to 3.24 per nm²": {"rev-vdW-DF2": -3.9, "r²SCAN+rVV10": -4.0, "optB88-vdW": -4.4, "BEEF-vdW": -3.5}, "from 3.24 to 4.32 per nm²": {"rev-vdW-DF2": -3.9, "r²SCAN+rVV10": -4.2, "optB88-vdW": -4.5, "BEEF-vdW": -3.5}}, "note": "An added molecule's energy is a small difference between two layers, which magnifies their errors several times."}, "structure_of_one_layer": {"molecules_per_nm²": 4.32, "cell_Å": [[-7.818, 1.462, 0.0], [-0.395, -5.849, 0.0], [0.0, 0.0, 42.0]], "atoms_Å": ["Al -1.43 -0.61 1.20 held", "N -2.65 -4.92 1.00 held", "Al -1.56 -3.67 1.76 held", "N -2.45 -2.00 1.84 held", "Al -0.40 -5.83 3.68 held", "N -1.29 -4.17 3.64 held", "Al -0.20 -2.92 4.51 held", "N -1.09 -1.24 4.53 held", "Al -6.86 -3.64 6.35", "N -7.75 -1.97 6.35", "Al -1.57 -3.65 7.27", "N -2.45 -1.98 7.23", "Al -7.83 1.49 9.06", "N -1.31 -4.16 9.14", "Al -0.18 -2.89 10.00", "N -3.84 -2.69 9.90", "Al -6.91 -3.54 1.20 held", "N -7.73 -1.99 1.00 held", "Al -6.64 -0.75 1.76 held", "N -7.53 0.93 1.84 held", "Al -5.49 -2.90 3.68 held", "N -6.37 -1.24 3.64 held", "Al -5.28 0.00 4.51 held", "N -6.57 -4.17 4.53 held", "Al -4.11 -2.18 6.35", "N -5.02 -0.51 6.32", "Al -6.64 -0.72 7.26", "N -7.55 0.96 7.27", "Al -5.44 -2.89 9.06", "N -6.36 -1.23 9.08", "Al -5.18 -0.01 9.96", "N -1.11 -1.24 9.91", "Al -4.17 -2.07 1.20 held", "N -4.99 -0.53 1.00 held", "Al -3.90 0.72 1.76 held", "N -5.19 -3.46 1.84 held", "Al -2.75 -1.44 3.68 held", "N -3.64 0.22 3.64 held", "Al -2.94 -4.38 4.51 held", "N -3.83 -2.71 4.53 held", "Al -1.37 -0.72 6.35", "N -2.65 -4.89 6.32", "Al -4.31 -5.10 7.18", "N -5.22 -3.43 7.23", "Al -2.79 -1.48 9.03", "N -3.62 0.20 8.93", "Al -3.08 -4.33 9.90", "N -6.55 -4.21 9.92", "S -3.71 0.33 11.84", "C -4.36 1.71 12.86", "C -3.64 1.77 14.21", "C -3.74 3.14 14.88", "C -2.94 3.18 16.17", "C -2.88 4.55 16.84", "C -2.03 4.54 18.11", "C -1.96 5.89 18.83", "C -1.09 5.84 20.09", "C -1.02 7.15 20.85", "C -0.09 7.07 22.06", "C -0.02 8.35 22.88", "N 0.94 8.20 23.99", "H -5.45 1.55 12.99", "H -4.22 2.64 12.28", "H -4.04 0.98 14.88", "H -2.58 1.53 14.05", "H -3.37 3.91 14.17", "H -4.80 3.40 15.07", "H -3.36 2.44 16.89", "H -1.90 2.84 15.97", "H -2.46 5.29 16.13", "H -3.90 4.90 17.08", "H -1.00 4.21 17.86", "H -2.43 3.78 18.81", "H -2.98 6.22 19.10", "H -1.56 6.66 18.14", "H -1.48 5.04 20.76", "H -0.07 5.52 19.80", "H -2.04 7.45 21.19", "H -0.67 7.96 20.18", "H 0.93 6.81 21.72", "H -0.40 6.24 22.73", "H -1.02 8.56 23.32", "H 0.21 9.20 22.21", "H 1.89 8.13 23.62", "H 0.91 9.01 24.61", "S -7.36 -1.71 12.16", "C -8.79 -1.00 13.10", "C -8.49 0.37 13.73", "C -7.53 0.32 14.92", "C -7.41 1.68 15.62", "C -6.58 1.65 16.91", "C -6.54 3.00 17.63", "C -5.72 2.97 18.93", "C -5.69 4.32 19.65", "C -4.82 4.35 20.90", "C -4.88 5.69 21.64", "C -4.01 5.75 22.89", "N -4.14 7.07 23.53", "H -9.02 -1.73 13.90", "H -9.67 -0.94 12.45", "H -8.12 1.07 12.96", "H -9.46 0.78 14.08", "H -7.89 -0.43 15.64", "H -6.53 -0.02 14.58", "H -6.98 2.42 14.92", "H -8.43 2.04 15.86", "H -7.00 0.88 17.59", "H -5.55 1.31 16.68", "H -7.57 3.32 17.86", "H -6.12 3.76 16.95", "H -4.68 2.66 18.70", "H -6.13 2.20 19.61", "H -5.34 5.11 18.95", "H -6.73 4.61 19.92", "H -3.77 4.13 20.62", "H -5.11 3.52 21.58", "H -5.93 5.90 21.92", "H -4.58 6.50 20.96", "H -2.95 5.62 22.60", "H -4.26 4.90 23.55", "H -5.10 7.20 23.89", "H -3.52 7.14 24.34", "H -1.31 -0.94 10.87", "H -6.70 -3.88 10.89"]}, "run_times": ["rev-vdW-DF2 relaxation of a molecule in VASP, with the learned potential PET-MAD-S choosing the steps, 3 runs (38 atoms): 354 to 620 s each on 32 vCPUs (AMD EPYC, Intel Xeon).", "single points of a molecule in VASP, in rev-vdW-DF2, optB88-vdW, BEEF-vdW (38 atoms): 423 s on 32 vCPUs (AMD EPYC).", "single points of a molecule in VASP, in r²SCAN+rVV10 (38 atoms): 360 s on 32 vCPUs (AMD EPYC).", "search over packings with the learned potential PET-MAD-S and D3, 12 runs (66 to 156 atoms): 294 to 2,175 s each on 32 vCPUs (AMD EPYC, Intel Xeon).", "rev-vdW-DF2 relaxation in VASP, with the learned potential PET-MAD-S choosing the steps, 12 runs (70 to 156 atoms): 320 to 1,370 s each on 32 vCPUs (AMD EPYC, Intel Xeon).", "rev-vdW-DF2 relaxation in VASP, with the learned potential PET-MAD-S choosing the steps, 6 runs (32 to 48 atoms): 236 to 612 s each on 16 vCPUs (AMD EPYC).", "single points in VASP, in rev-vdW-DF2, optB88-vdW, BEEF-vdW, 4 runs (70 to 156 atoms): 314 to 1,042 s each on 32 vCPUs (AMD EPYC, Intel Xeon).", "single points in VASP, in r²SCAN+rVV10, 6 runs (32 to 156 atoms): 394 to 1,706 s each on 32 vCPUs (AMD EPYC).", "single points in VASP, in rev-vdW-DF2, with spin, 3 runs (70 to 156 atoms): 307 to 910 s each on 32 vCPUs (AMD EPYC).", "single points in VASP, in rev-vdW-DF2, optB88-vdW, BEEF-vdW, 2 runs (32 to 48 atoms): 610 to 623 s each on 16 vCPUs (AMD EPYC).", "search over packings with the learned potential PET-MAD-S and D3, 6 runs (41 to 70 atoms): 119 to 409 s each on 16 vCPUs (AMD EPYC, Intel Xeon)."]}